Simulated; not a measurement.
{"property": "local vibrational modes of a defect", "host": "crystalline InGaZnO₄, with Ga and Zn ordered in rows", "formula": "InGaZnO4", "defect": "N on a site of O paired with a vacancy of O", "symbol": "N_O–v_O", "charge": "+1", "space_group_of_the_host": "P2/m", "series": ["Local modes of N on a site of O paired with another defect, in crystalline InGaZnO₄, with Ga and Zn ordered in rows", "Local modes of N_O–v_O in crystalline InGaZnO₄, with Ga and Zn ordered in rows, by charge", "Local modes of N_O–v_O(+1) across hosts"], "method": "Every value is calculated by DFT, and not measured, in the plane-wave PAW program VASP 6.6.1, and is in the meta-GGA r²SCAN unless it's under another method's name. The cell has 84 sites, on the lattice of r²SCAN in our DFT code, with one mean-value k-point, a cutoff of 500 eV and the PAW files Ga_d_GW, In_d, N_GW_new, O_GW_new and Zn_GW. Its charge has a uniform background, and its forces no correction for that. Each run began with a rough one in PBEsol, from neutral atoms, whose mismatch in charge can set off a BRMIX warning there. The form and spin that it starts from were the lowest at this charge in HSE06, in a search of many sites, shapes and spins in our DFT code, on an earlier build, in which this charge is stable for some Fermi levels. That leaves out states whose carrier spreads into the host's bands. Such a search misses a lower form in about 4% of cases. r²SCAN relaxed that start, and moved the light atom (N#1) by ±0.02 Å along three axes. The other force constants began as the perfect supercell's in r²SCAN, with guessed springs for new bonds. Those that a local mode needs were then calculated, by further moves along it, until at least 95% of it lay along calculated moves. That analysis is by our own code. To compare methods, the screened hybrid HSE06 and the GGAs PBEsol and RPBE were each set to relax the defect in that cell, and to move it there along the highest of those modes, up to three (only the highest of a degenerate set), allowing for a small change in their shape. All keep that one lattice. Each method's own would change its values. There is no dispersion term, spin–orbit coupling, temperature or zero-point expansion of the lattice.", "lab_check": "For modes of heavier atoms, r²SCAN passed a check against 45 measured lines in semiconductors, with none in an oxide. It found no mode for one. Its harmonic values of the rest were 2.0% off on average and 9% at worst, and its changes between defects in one host were 8% off, with the right sign in 269 of the 270 that were over 3%. HSE06 was about 2% off, and PBEsol and RPBE 3 to 4% too low. Over both H and heavier atoms, 45 isotope shifts were 4.6% off. Most of the measured lines were read in abstracts, reviews and tables, and no mode in a gap of the host's bands was among them.", "known_error": "In 95 defects in oxides, nitrides and other crystals with wide gaps, a cell of about twice this size changed local modes by 0.5% on average and 2.6% at most, but for one that relaxed otherwise. A 2×2×2 k-mesh changed those of about 120 defects by 0.2% on average and 3% at most. Harder PAW files at 950 eV changed 115 defects' modes by 0.5% on average and 7% at most. Moving every atom changed three defects' by at most 0.2%. A mode near a band's edge can count as local in one cell and not in another, and one can be missed if it's weakly localised, above all in a gap, or if it lies mostly on a displaced neighbour. Under 1,000 cm⁻¹ HSE06's values, which come from its forces, are now and then rough. ", "definitions": "A local mode here lies outside the perfect crystal's phonon bands (over 1% above their top, or in a gap and 2.5% clear of them), and has at least 30% of its kinetic energy on the light atoms and their neighbours. The defect's other atoms may have modes of their own, which are given apart, and only where they were calculated and lie over 2% above the bands. The point group is that of the atoms within about 3 Å of the defect, to 0.05 Å. Modes that it makes degenerate are given as one, at their mean, since the cell's shape and its k-points can split them, and can lower the point group too. Wavenumbers are harmonic unless they're called anharmonic, and are for each element's commonest isotope. Whether a mode shows in infrared absorption or Raman scattering isn't calculated. A light atom's force constants and own wavenumbers are with every other atom held, along its three principal axes, and aren't lines of a spectrum. Its quartiles are those of the wavenumbers among which its kinetic energy along that axis is shared once all atoms move. Inside the host's bands these are rough, since they rest mostly on the perfect crystal's force constants, and are no sharp lines. A small v is a vacancy.", "structure_in_r²SCAN": {"shape": "One N lies on a 4-fold site of O, with 2 Ga at 1.85 to 1.90 Å and 2 Zn at 2.00 Å. A 4-fold site of O is empty, 2.33 Å from the N.", "point_group": "Cs", "atoms_Å": {"N#1": "0.000 0.000 0.000", "Ga#2": "1.480 0.856 -0.713", "Ga#3": "-0.355 -0.196 1.860", "Zn#4": "-0.169 -1.892 -0.623", "Zn#5": "-1.732 0.805 -0.610"}, "largest_force_left_eV/Å": 0.007}, "electrons_in_r²SCAN": {"net_spin_μB": 0, "least_gap_within_one_spin_at_the_k_point_eV": 2.28, "energies_of_other_net_spins_above_it_unrelaxed_eV": {"2 μB": 2.4}}, "top_of_the_host's_phonon_bands_in_r²SCAN": "697 cm⁻¹, from the force constants of a perfect cell of 168 sites. Those lack the long-range field of the longest longitudinal optical waves, which may lie higher, or in a gap. Without that field a gap among the optical bands can also close, and a mode in it then isn't listed.", "local_modes": [{"r²SCAN_wavenumber_cm⁻¹": 806, "degeneracy": 1, "lies": "16% above the host's phonon bands", "shares_of_its_kinetic_energy": {"N#1": 0.86, "Ga#2": 0.04}, "moves_for_a_longest_of_1": {"N#1": "-0.67 -0.38 0.64", "Ga#2": "0.08 0.05 -0.04", "Ga#3": "0.01 0.01 -0.06"}, "changes_of_bonds_with_those_moves": {"N#1–Ga#2": 1.06, "N#1–Ga#3": -0.85, "N#1–Zn#4": -0.22, "N#1–Zn#5": -0.23}, "isotopes_in_r²SCAN": [{"change": "¹⁵N in place of ¹⁴N at N#1", "wavenumber_cm⁻¹": 783, "shift_cm⁻¹": -23.1}], "by_method_cm⁻¹": {"r²SCAN": 806, "HSE06": 812, "PBEsol": 778, "RPBE": 801, "r²SCAN with harder PAW files at 950 eV": 804}, "methods'_range_as_%_of_their_mean": 4.2}], "light_atoms_in_r²SCAN": [{"atom": "N#1", "neighbours_Å": {"Ga#2": 1.853, "Ga#3": 1.903, "Zn#4": 1.999, "Zn#5": 2.005}, "principal_axes": [{"axis": "-0.67 -0.38 0.64", "force_constant_eV/Å²": 29.9, "own_wavenumber_cm⁻¹": 762, "quartiles_cm⁻¹": [810, 810, 810]}, {"axis": "0.17 0.76 0.63", "force_constant_eV/Å²": 13.8, "own_wavenumber_cm⁻¹": 517, "quartiles_cm⁻¹": [480, 540, 580]}, {"axis": "-0.73 0.53 -0.44", "force_constant_eV/Å²": 13.4, "own_wavenumber_cm⁻¹": 511, "quartiles_cm⁻¹": [470, 530, 580]}]}], "bonds_by_method_Å": {"mean from N#1 to Ga#2 and Ga#3": {"r²SCAN": 1.878, "HSE06": 1.873, "PBEsol": 1.879, "RPBE": 1.873, "r²SCAN with harder PAW files at 950 eV": 1.877}}, "host_crystal": {"primitive_cell_Å": ["6.6346 0.0248 0.0275", "-1.6479 2.8543 0.0000", "1.6985 0.9806 8.6074"], "supercell_matrices": {"84 sites": [[1, 2, -1], [0, -2, -1], [-1, 2, 0]]}}, "run_times": ["r²SCAN relaxation, force constants and local modes, in VASP, in the small cell (83 atoms): 3,268 s on 16 vCPUs (Intel Xeon).", "HSE06 relaxation and displacements, in VASP, in the small cell (83 atoms): 3,046 s on 32 vCPUs (AMD EPYC).", "PBEsol relaxation and displacements, in VASP, in the small cell (83 atoms): 885 s on 16 vCPUs (AMD EPYC).", "RPBE relaxation and displacements, in VASP, in the small cell (83 atoms): 951 s on 16 vCPUs (Intel Xeon).", "r²SCAN relaxation and displacements, in VASP, in the small cell, with harder PAW files at 950 eV (83 atoms): 6,487 s on 16 vCPUs (AMD EPYC).", "r²SCAN single point at another spin, in VASP, in the small cell (83 atoms): 477 s on 16 vCPUs (AMD EPYC)."]}